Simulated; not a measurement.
{"formula": "CaLa2Se4", "space_group": "Fd-3m", "property": "band gap", "method": {"name": "HSE06, without phonons or spin–orbit coupling, but for the values that name the coupling", "program": "dft", "known_error": "In our tests on 150 semiconductors to which it gave 1 to 4 eV, HSE06 missed the measured gap by 0.3 eV on average, and was up to about 1 eV too narrow in ionic ones."}, "notes": ["In our tests on 16 gaps under 4 eV, HSE06 with the coupling was 0.2 eV narrower than measured on average, and it can be 1 eV narrower in an ionic crystal."], "caution": "The crystal's structure or ground state is in some doubt; see the notes after the results.", "values": {"band_gap_eV": 3.05, "gap_type": "direct", "valence_top_at": "Γ", "conduction_bottom_at": "Γ", "least_direct_gap_eV": 3.05, "band_gap_with_spin_orbit_eV": 2.98}, "structure": {"origin_choice": 2, "cell": {"a": 12.397}, "sites": [["La", "16c", 0, 0, 0], ["Ca", "8b", 0.375, 0.375, 0.375], ["Se", "32e", 0.2423, 0.2423, 0.2423]], "relaxed_in": "r²SCAN+rVV10", "starting_structure": "a guess, made by putting other elements into a known structure and scaling its cell"}, "ground_state": {"method": "r²SCAN+rVV10", "program": "dft", "energy_above_hull_meV_per_atom": 149, "band_gap_eV": 2.59, "magnetic_order": "none"}, "notes_on_the_results": {"notes": ["The valence bands are as high at L, to within 0.01 eV.", "The gap with spin–orbit coupling is HSE06's, less the 0.07 eV that the coupling takes from the gap in r²SCAN on this structure.", "In r²SCAN the coupling makes the gap direct.", "The remaining notes are on the crystal's structure and ground state.", "Another structure of this formula, one built by analogy with a form of SrLa₂Se₄, in space group I-42d, lies 143 meV per atom below the crystal."]}, "run_times": {"this_property": ["HSE06 single point with band energies (14 atoms, 3×3×3 k-mesh, bands at 4 k-points): 24 s on 16 vCPUs (AMD EPYC).", "r²SCAN single point, 2 runs (14 atoms): 11 s (3×3×3 k-mesh) and 13 s (5×5×5 k-mesh) on 4 vCPUs (AMD EPYC).", "r²SCAN single point with band energies, 2 runs (14 atoms, 3×3×3 k-mesh): 18 s (bands at 15 k-points) and 27 s (bands at 22 k-points) on 4 vCPUs (AMD EPYC).", "r²SCAN+SOC single point with band energies (14 atoms, 3×3×3 k-mesh, with a search for the band edges over many further k-points): 9 s on 16 vCPUs (AMD EPYC).", "Together these used 13 vCPU-minutes.", "Of these, the runs added for a study of the band edges with spin–orbit coupling (methods run: r²SCAN, r²SCAN+SOC) used 7.0 vCPU-minutes.", "A calculation may also rest on runs that weren't added for it."]}}